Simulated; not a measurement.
{"property": "nucleation of a metal on a surface: a small cluster, flat against heaped", "metal": "Au", "atoms": 3, "substrate": "monolayer h-BN", "series": ["Au clusters on monolayer h-BN, by the number of atoms", "Clusters of 3 atoms on monolayer h-BN, by the metal", "Clusters of 3 Au atoms, by the substrate"], "slab": "It's one free-standing layer. Its cell has 50 atoms.", "method": "Plane-wave PAW DFT, with a dipole correction, a 2×2 k-mesh and 0.03 eV of Gaussian smearing, from which the energies are extrapolated to none. r²SCAN+rVV10 (cutoff 510 eV) chose the structures. PBEsol (510 eV) and rev-vdW-DF2 (510 eV) relaxed those again wherever they give a value, with no wider search. Each of these has its own lattice constant. In the DFT code each final energy had a search for lower electronic states with collinear spins, which doesn't try every magnetic order. There is no spin–orbit, zero-point or thermal term, and no vibrations were calculated. The free atom is in each method's lowest state, which needn't be the real atom's.", "search": "The learned potentials PET-MAD-S v1.6.0 and PET-OMat-S v1.0.0 (with D3) and a third one relaxed 370 random, grown and altered starts, and any that split or came within 4.3 Å of its periodic image was dropped. r²SCAN+rVV10 at 450 eV on a 1×1 k-mesh shifted off Γ began to relax 17 of their low structures, and went on with 8, of which 4 had the full settings. A potential also chose some of the relaxations' steps, but every structure here ends on DFT's own forces (at most 0.06 eV/Å, or 0.08 in the other relaxed methods).", "definitions": "A cluster is heaped if an atom sits on top of others, or stands over 1.2 Å above one and clearly further from the slab, so an upright one counts. Any other is called flat, and can be tilted, puckered or even three-dimensional. Either may be a saddle. One under which a bond of the slab has parted counts apart, as reacted. Reactions, alloying and defects weren't searched for. But for their difference, the energies are of the lower of flat and heaped, and a positive binding is a gain.", "known_errors": "This method missed our own marks against measurements. In r²SCAN+rVV10, dimers' binding on metals had a median error of 47% (0.09 eV; always guessing the measured median gives 34%), too strong in 6 of 14, with the right sign in 10 of 11 changes over 0.1 eV. Lone atoms' binding, nearly all on metals, had a median error of 26% (0.53 eV; always guessing the measured median gives 15%), too strong in 21 of 26, with the right sign in 48 of 62 changes over 0.1 eV. Whether the flat cluster of six is the lower gave the observed wetting in 50 of 59 pairs, and wrongly said 'wets' in 9 and 'does not wet' in 0, while guessing that metals alone are wetted gets 50. No nitride, silica or passivated face was among these. A search of twice the effort from another seed, on 25 random pairs of this sort, ended over 0.1 eV lower for 8 of 129 structures and as much higher for 1 (by at most 1.2 eV, or 11% of that one's binding against free atoms). It found 6 forms that the first hadn't, and missed 3. With a denser mesh (and a metal one layer thicker) or a wider sheet, the binding per atom of 12 clusters of four against free atoms moved by at most 0.09 eV (2%). Heaped less flat moved by at most 0.11 eV (10% of its mean size), but for one case whose new search missed the lowest heap, by 2.0 eV.", "note": "Its flat form's atoms differ in height by 1.0 Å, so that form isn't a level layer.", "energies_eV": {"heaped less flat, for the whole cluster (positive if flat is lower)": {"r²SCAN+rVV10": -0.38, "PBEsol": -0.5, "rev-vdW-DF2": -0.31}, "binding per atom, against lone adatoms": {"r²SCAN+rVV10": 1.21, "PBEsol": 1.34, "rev-vdW-DF2": 1.19}, "binding of the last atom, against a lone adatom": {"r²SCAN+rVV10": 1.12, "PBEsol": 1.21, "rev-vdW-DF2": 1.01}, "energy per atom over the bulk metal": {"r²SCAN+rVV10": 2.06, "PBEsol": 1.98, "rev-vdW-DF2": 1.8}, "binding per atom, against free atoms": {"r²SCAN+rVV10": 1.75, "PBEsol": 1.75, "rev-vdW-DF2": 1.57}}, "agreement_on_the_sign": {"heaped less flat, for the whole cluster (positive if flat is lower)": "all 3 methods agree", "binding per atom, against lone adatoms": "all 3 methods agree"}, "changes_of_form": ["Of the flat structures that r²SCAN+rVV10 followed, 3 became heaped. So the one that is given may be barely stable, or a saddle."], "structures_in_r²SCAN+rVV10": {"surface_cell_ang": [[12.5, 0.0], [6.25, 10.82]], "flat": {"shape": "planar", "raised_atoms": 0, "distances_between_neighbours_ang": [2.54, 2.54], "each_atom's_nearest_in_the_slab_ang": ["B 2.57, N 2.78, N 2.95", "B 3.71", "B 2.57, N 2.79, N 2.95"], "heights_over_the_clean_slab's_highest_atom_but_H_ang": [2.52, 3.5, 2.52], "largest_move_of_a_slab_atom_but_H_ang": 0.21, "bader_charge_e": -0.09, "atoms'_Hirshfeld_moments_muB": [0.3, 0.2, 0.3], "moment_of_the_cell_muB": 1.0, "highest_filled_and_lowest_empty_level_on_the_mesh_from_the_vacuum_eV": [-5.77, -5.17], "binding_within_the_cluster_lifted_off_and_frozen_eV": 3.97, "binding_of_that_frozen_cluster_to_the_slab_eV": 0.9, "distance_to_its_periodic_image_ang": 7.8, "atoms_from_its_middle_ang": ["Au 2.34 0.06 -0.33", "Au 0.00 -0.12 0.66", "Au -2.34 0.06 -0.33"], "nearest_slab_atoms_ang": ["B 2.48 -0.39 -2.85", "B -2.49 -0.39 -2.85", "N 3.74 0.33 -2.72", "N -3.75 0.33 -2.72", "N 1.25 0.34 -3.06", "N -1.25 0.34 -3.06", "N 2.50 -1.84 -2.90", "N -2.50 -1.84 -2.90", "B 3.74 1.78 -2.78", "B -3.75 1.78 -2.78", "B 1.24 1.78 -2.98", "B -1.25 1.78 -2.98"]}, "heaped": {"shape": "planar", "raised_atoms": 1, "distances_between_neighbours_ang": [2.52, 2.67, 2.7], "each_atom's_nearest_in_the_slab_ang": ["N 2.22", "N 4.74", "B 3.53"], "heights_over_the_clean_slab's_highest_atom_but_H_ang": [2.34, 4.86, 3.49], "largest_move_of_a_slab_atom_but_H_ang": 0.13, "bader_charge_e": -0.13, "atoms'_Hirshfeld_moments_muB": [0.1, 0.3, 0.5], "moment_of_the_cell_muB": 1.0, "highest_filled_and_lowest_empty_level_on_the_mesh_from_the_vacuum_eV": [-4.79, -3.78], "binding_within_the_cluster_lifted_off_and_frozen_eV": 3.98, "binding_of_that_frozen_cluster_to_the_slab_eV": 1.28, "distance_to_its_periodic_image_ang": 10.5, "atoms_from_its_middle_ang": ["Au 0.76 -0.42 -1.22", "Au 0.63 -0.33 1.30", "Au -1.39 0.75 -0.07"], "nearest_slab_atoms_ang": ["N 0.95 -0.53 -3.43", "B 0.95 0.94 -3.52", "B -0.32 -1.26 -3.52", "B 2.22 -1.27 -3.47", "N -0.30 1.64 -3.61", "N -1.55 -0.53 -3.62"]}}, "lone_adatom": {"binding_against_the_free_atom_eV": {"r²SCAN+rVV10": 0.54, "PBEsol": 0.41, "rev-vdW-DF2": 0.38}, "in_r²SCAN+rVV10": {"each_atom's_nearest_in_the_slab_ang": ["N 2.39"], "heights_over_the_clean_slab's_highest_atom_but_H_ang": [2.45], "largest_move_of_a_slab_atom_but_H_ang": 0.07, "bader_charge_e": -0.11, "atoms'_Hirshfeld_moments_muB": [0.8], "moment_of_the_cell_muB": 1.0, "highest_filled_and_lowest_empty_level_on_the_mesh_from_the_vacuum_eV": [-5.45, -4.03]}}, "free_atom's_unpaired_electrons": {"r²SCAN+rVV10": 1.0, "PBEsol": 1.0, "rev-vdW-DF2": 1.0, "HSE06+D3(BJ)": 1.0}, "bulk_metal_cohesive_energy_eV": {"r²SCAN+rVV10": 3.82, "PBEsol": 3.73, "rev-vdW-DF2": 3.37}, "clean_slab_in_r²SCAN+rVV10": {"band_edges_from_the_vacuum_on_a_3x3_mesh_through_Gamma_eV": [-6.04, -0.84]}, "other_runs": "Those of the lone adatom, the clean slab and the other references are in this pair's record of two atoms, and each smaller cluster's in its own.", "run_times": ["relaxations with a learned potential, and not DFT, 3 runs (53 atoms): 2 to 8 s each on one shared H100.", "search for a cluster's structures on the learned potential PET-MAD-S v1.6.0 (53 atoms): 403 s on 8 vCPUs (AMD EPYC).", "search for a cluster's structures on the learned potential PET-OMat-S v1.0.0 (53 atoms): 155 s on 8 vCPUs (AMD EPYC).", "r²SCAN+rVV10 points of a first look at a cluster (first steps chosen on PET-MAD-S v1.6.0, corrected to them), in the DFT code, 5 runs (53 atoms): 44 to 69 s each on 8 vCPUs (AMD EPYC).", "r²SCAN+rVV10 points of a first look at a cluster (first steps chosen on PET-OMat-S v1.0.0, corrected to them), in the DFT code, 9 runs (53 atoms): 41 to 97 s each on 8 vCPUs (AMD EPYC).", "r²SCAN+rVV10 points of a first look at a cluster, in the DFT code, 3 runs (53 atoms): 33 to 50 s each on 8 vCPUs (AMD EPYC).", "r²SCAN+rVV10 points that relax a cluster (first steps chosen on PET-MAD-S v1.6.0, corrected to them), in the DFT code, 2 runs (53 atoms): 162 to 175 s each on 8 vCPUs (AMD EPYC).", "r²SCAN+rVV10 points that relax a cluster (first steps chosen on PET-OMat-S v1.0.0, corrected to them), in the DFT code, 2 runs (53 atoms): 49 to 73 s each on 8 vCPUs (AMD EPYC).", "r²SCAN+rVV10 points that relax a cluster, in the DFT code, 2 runs (53 atoms): 18 s each on 8 vCPUs (AMD EPYC).", "r²SCAN+rVV10 points that relax a cluster, with the search for lower states (first steps chosen on PET-OMat-S v1.0.0, corrected to them), in the DFT code, 2 runs (53 atoms): 164 to 234 s each on 16 vCPUs (AMD EPYC).", "r²SCAN+rVV10 points that relax a cluster, with the search for lower states, in the DFT code, 2 runs (53 atoms): 76 to 114 s each on 16 vCPUs (AMD EPYC).", "PBEsol points that relax a cluster, with the search for lower states (first steps chosen on PET-OMat-S v1.0.0, corrected to them), in the DFT code (53 atoms): 100 s on 16 vCPUs (AMD EPYC).", "rev-vdW-DF2 points that relax a cluster, with the search for lower states (first steps chosen on PET-OMat-S v1.0.0, corrected to them), in the DFT code (53 atoms): 92 s on 16 vCPUs (AMD EPYC).", "r²SCAN+rVV10 single points of a cluster lifted off its slab, with the search for lower states, in the DFT code, 2 runs (3 atoms): 44 to 48 s each on 8 vCPUs (AMD EPYC).", "PBEsol points that relax a cluster, with the search for lower states, in the DFT code (53 atoms): 148 s on 16 vCPUs (AMD EPYC).", "rev-vdW-DF2 points that relax a cluster, with the search for lower states, in the DFT code (53 atoms): 58 s on 16 vCPUs (AMD EPYC)."]}